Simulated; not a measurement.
{"property": "nucleation of a metal on a surface: a small cluster, flat against heaped", "metal": "Ta", "atoms": 4, "substrate": "Cu(100)", "series": ["Ta clusters on Cu(100), by the number of atoms", "Clusters of 4 atoms on Cu(100), by the metal", "Clusters of 4 Ta atoms, by the substrate"], "slab": "The slab was cut from the bulk crystal, and its lowest 32 atoms are held. Its cell has 80 atoms.", "method": "Plane-wave PAW DFT, with a dipole correction, a 3×3 k-mesh and 0.15 eV of Gaussian smearing, from which the energies are extrapolated to none. r²SCAN+rVV10 (cutoff 450 eV) chose the structures. RPBE (420 eV) and PBEsol (420 eV) relaxed those again wherever they give a value, with no wider search. Each of these has its own lattice constant. In the DFT code each final energy had a search for lower electronic states with collinear spins, which doesn't try every magnetic order. There is no spin–orbit, zero-point or thermal term, and no vibrations were calculated. The free atom is in each method's lowest state, which needn't be the real atom's.", "search": "The learned potentials PET-MAD-S v1.6.0 and PET-OMat-S v1.0.0 (with D3) relaxed 200 random, grown and altered starts, and any that split or came within 4.3 Å of its periodic image was dropped. r²SCAN+rVV10 at 450 eV on a 2×2 k-mesh shifted off Γ began to relax 6 of their low structures, and went on with 4, of which 2 had the full settings. A potential also chose some of the relaxations' steps, but every structure here ends on DFT's own forces (at most 0.06 eV/Å, or 0.08 in the other relaxed methods).", "definitions": "A cluster is heaped if an atom sits on top of others, or stands over 1.2 Å above one and clearly further from the slab, so an upright one counts. Any other is called flat, and can be tilted, puckered or even three-dimensional. Either may be a saddle. One under which a bond of the slab has parted counts apart, as reacted. Reactions, alloying and defects weren't searched for. But for their difference, the energies are of the lower of flat and heaped, and a positive binding is a gain.", "known_errors": "This method missed our own marks against measurements. In r²SCAN+rVV10, dimers' binding on metals had a median error of 47% (0.09 eV; always guessing the measured median gives 34%), too strong in 6 of 14, with the right sign in 10 of 11 changes over 0.1 eV. Lone atoms' binding, nearly all on metals, had a median error of 26% (0.53 eV; always guessing the measured median gives 15%), too strong in 21 of 26, with the right sign in 48 of 62 changes over 0.1 eV. Whether the flat cluster of six is the lower gave the observed wetting in 50 of 59 pairs, and wrongly said 'wets' in 9 and 'does not wet' in 0, while guessing that metals alone are wetted gets 50. No nitride, silica or passivated face was among these. A search of twice the effort from another seed, on 25 random pairs of this sort, ended over 0.1 eV lower for 8 of 129 structures and as much higher for 1 (by at most 1.2 eV, or 11% of that one's binding against free atoms). It found 6 forms that the first hadn't, and missed 3. With a denser mesh (and a metal one layer thicker) or a wider sheet, the binding per atom of 12 clusters of four against free atoms moved by at most 0.09 eV (2%). Heaped less flat moved by at most 0.11 eV (10% of its mean size), but for one case whose new search missed the lowest heap, by 2.0 eV.", "energies_eV": {"heaped less flat, for the whole cluster (positive if flat is lower)": {"r²SCAN+rVV10": 1.39, "RPBE": 0.93, "PBEsol": 1.36}, "binding per atom, against lone adatoms": {"r²SCAN+rVV10": 1.84, "RPBE": 1.87, "PBEsol": 1.87}, "binding of the last atom, against a lone adatom": {"r²SCAN+rVV10": 2.77, "RPBE": 2.76, "PBEsol": 2.81}, "energy per atom over the bulk metal": {"r²SCAN+rVV10": 1.87, "RPBE": 1.79, "PBEsol": 1.8}, "binding per atom, against free atoms": {"r²SCAN+rVV10": 6.44, "RPBE": 5.69, "PBEsol": 7.13}, "binding against two clusters, of 2 and 2 atoms": {"r²SCAN+rVV10": 3.04, "RPBE": 3.0, "PBEsol": 3.09}}, "agreement_on_the_sign": {"heaped less flat, for the whole cluster (positive if flat is lower)": "all 3 methods agree", "binding per atom, against lone adatoms": "all 3 methods agree"}, "structures_in_r²SCAN+rVV10": {"surface_cell_ang": [[10.07, 0.0], [0.0, 10.07]], "flat": {"shape": "planar", "raised_atoms": 0, "distances_between_neighbours_ang": [2.51, 2.51, 2.51, 2.51, 2.79], "each_atom's_nearest_in_the_slab_ang": ["Cu 2.51, Cu 2.57, Cu 2.57, Cu 2.84", "Cu 2.61, Cu 2.76, Cu 2.76, Cu 2.95", "Cu 2.61, Cu 2.76, Cu 2.76, Cu 2.96", "Cu 2.51, Cu 2.57, Cu 2.57, Cu 2.84"], "heights_over_the_clean_slab's_highest_atom_but_H_ang": [1.86, 2.11, 2.11, 1.86], "largest_move_of_a_slab_atom_but_H_ang": 0.13, "bader_charge_e": 1.4, "atoms'_Hirshfeld_moments_muB": [0.1, 0.1, 0.1, 0.1], "moment_of_the_cell_muB": 0.4, "work_function_eV": 3.73, "binding_within_the_cluster_lifted_off_and_frozen_eV": 14.32, "binding_of_that_frozen_cluster_to_the_slab_eV": 11.44, "distance_to_its_periodic_image_ang": 7.6, "atoms_from_its_middle_ang": ["Ta 1.46 1.46 -0.13", "Ta 0.99 -0.99 0.13", "Ta -0.99 0.99 0.13", "Ta -1.46 -1.46 -0.13"], "nearest_slab_atoms_ang": ["Cu 2.59 2.59 -2.06", "Cu -2.59 -2.59 -2.06", "Cu -0.02 2.58 -1.91", "Cu 0.02 -2.58 -1.91", "Cu 2.58 -0.02 -1.91", "Cu -2.58 0.02 -1.91", "Cu 0.00 0.00 -2.08", "Cu 2.50 -2.50 -1.91", "Cu -2.50 2.50 -1.91"]}, "heaped": {"shape": "three-dimensional", "raised_atoms": 1, "distances_between_neighbours_ang": [2.58, 2.58, 2.59, 2.65, 2.65, 2.85], "each_atom's_nearest_in_the_slab_ang": ["Cu 2.49, Cu 2.60, Cu 2.70, Cu 2.81", "Cu 2.49, Cu 2.60, Cu 2.70, Cu 2.80", "Cu 2.53, Cu 2.61, Cu 2.61", "Cu 4.12"], "heights_over_the_clean_slab's_highest_atom_but_H_ang": [1.92, 1.92, 1.92, 3.97], "largest_move_of_a_slab_atom_but_H_ang": 0.17, "bader_charge_e": 1.46, "atoms'_Hirshfeld_moments_muB": [0.0, 0.0, 0.0, 0.4], "moment_of_the_cell_muB": 0.4, "work_function_eV": 3.43, "binding_within_the_cluster_lifted_off_and_frozen_eV": 15.37, "binding_of_that_frozen_cluster_to_the_slab_eV": 9.0, "distance_to_its_periodic_image_ang": 7.5, "atoms_from_its_middle_ang": ["Ta -0.50 1.52 -0.51", "Ta 1.52 -0.50 -0.51", "Ta -1.07 -1.07 -0.51", "Ta 0.05 0.05 1.54"], "nearest_slab_atoms_ang": ["Cu 0.43 0.43 -2.55", "Cu -2.17 -2.17 -2.51", "Cu 0.46 2.96 -2.45", "Cu 2.96 0.46 -2.45", "Cu -2.21 0.44 -2.30", "Cu 0.44 -2.21 -2.30", "Cu 2.93 -2.06 -2.37", "Cu -2.06 2.93 -2.36"]}}, "lone_adatom": {"binding_against_the_free_atom_eV": {"r²SCAN+rVV10": 4.6, "RPBE": 3.81, "PBEsol": 5.26}, "in_r²SCAN+rVV10": {"each_atom's_nearest_in_the_slab_ang": ["Cu 2.45, Cu 2.45, Cu 2.45, Cu 2.45"], "heights_over_the_clean_slab's_highest_atom_but_H_ang": [1.65], "largest_move_of_a_slab_atom_but_H_ang": 0.08, "bader_charge_e": 0.67, "atoms'_Hirshfeld_moments_muB": [1.3], "moment_of_the_cell_muB": 1.7, "work_function_eV": 3.97}}, "free_atom's_unpaired_electrons": {"r²SCAN+rVV10": 3.0, "RPBE": 3.0, "PBEsol": 3.0}, "bulk_metal_cohesive_energy_eV": {"r²SCAN+rVV10": 8.31, "RPBE": 7.48, "PBEsol": 8.93}, "clean_slab_in_r²SCAN+rVV10": {"work_function_eV": 4.6}, "other_runs": "Those of the lone adatom, the clean slab and the other references are in this pair's record of two atoms, and each smaller cluster's in its own.", "run_times": ["search for a cluster's structures on the learned potential PET-MAD-S v1.6.0 (84 atoms): 356 s on 8 vCPUs (Intel Xeon).", "search for a cluster's structures on the learned potential PET-OMat-S v1.0.0 (84 atoms): 239 s on 8 vCPUs (AMD EPYC).", "r²SCAN+rVV10 points of a first look at a cluster (first steps chosen on PET-MAD-S v1.6.0, corrected to them), in the DFT code, 2 runs (84 atoms): 99 to 102 s each on 8 vCPUs (AMD EPYC).", "r²SCAN+rVV10 points of a first look at a cluster (first steps chosen on PET-OMat-S v1.0.0, corrected to them), in the DFT code, 4 runs (84 atoms): 97 to 134 s each on 8 vCPUs (AMD EPYC).", "r²SCAN+rVV10 points that relax a cluster (first steps chosen on PET-OMat-S v1.0.0, corrected to them), in the DFT code, 3 runs (84 atoms): 260 to 371 s each on 8 vCPUs (AMD EPYC).", "r²SCAN+rVV10 points that relax a cluster, with the search for lower states (first steps chosen on PET-MAD-S v1.6.0, corrected to them), in the DFT code (84 atoms): 1,453 s on 16 vCPUs (AMD EPYC).", "r²SCAN+rVV10 points that relax a cluster, with the search for lower states (first steps chosen on PET-OMat-S v1.0.0, corrected to them), in the DFT code (84 atoms): 2,039 s on 16 vCPUs (AMD EPYC).", "RPBE points that relax a cluster, with the search for lower states (first steps chosen on PET-MAD-S v1.6.0, corrected to them), in the DFT code (84 atoms): 549 s on 16 vCPUs (AMD EPYC).", "PBEsol points that relax a cluster, with the search for lower states (first steps chosen on PET-MAD-S v1.6.0, corrected to them), in the DFT code (84 atoms): 578 s on 16 vCPUs (Intel Xeon 6975P-C).", "r²SCAN+rVV10 single points of a cluster lifted off its slab, with the search for lower states, in the DFT code, 2 runs (4 atoms): 48 to 57 s each on 8 vCPUs (AMD EPYC).", "RPBE points that relax a cluster, with the search for lower states (first steps chosen on PET-OMat-S v1.0.0, corrected to them), in the DFT code (84 atoms): 1,663 s on 16 vCPUs (AMD EPYC 9755).", "PBEsol points that relax a cluster, with the search for lower states (first steps chosen on PET-OMat-S v1.0.0, corrected to them), in the DFT code (84 atoms): 666 s on 16 vCPUs (Intel Xeon)."]}